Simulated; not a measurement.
{"series": "On bare MgO(100), MCl₃ converts the oxide: one Mg atom leaves with Cl ligands, and the rest of the reagent stays", "what_changes": "the central atom M", "about": "These values are gathered from the members' own records, and the series may have further members that aren't given here. A pair of members is compared in the methods that have both. The methods disagree on it if two put it in opposite orders, each by more than any stated margin, and it's otherwise too close to tell if one is within that margin. Signs are counted likewise. A percentage is null where the mean size is within the margin. Agreement between methods doesn't show that they're right.", "quantities": [{"quantity": "the energy of the conversion, in eV", "methods_and_checks": ["A model of a step in thermal atomic layer etching. Materials and reagents are varied systematically, so this pair needn't be a known or workable etch. Each value is the energy of its equation's right side less the left, so a large positive one is a very unfavourable step. What isn't in square brackets is a gas. Each gas is the one written molecule, though some would condense or form dimers, as those of Al and Ga do strongly. A conversion counts from the free reagent and the bare surface, so it includes the binding of all that stays. The merely adsorbed reagent may lie far lower, so a negative value doesn't show that the oxide is etched. Plane-wave PAW DFT, with no zero-point terms. Learned potentials proposed the structures, r²SCAN+rVV10 converged them, and any other method is a single point on those. RPBE has no dispersion term, so can put a state that dispersion binds, as it does a large adsorbed molecule, far too high. This sort of step hasn't been checked against measurements on surfaces. With two or more ligands on the atom, one search alone can miss a far lower form. "], "members": [{"member": "Al", "note": "[surface] + AlCl₃ → [converted surface, 1 Cl] + MgCl₂.", "r²SCAN+rVV10": -0.61, "HSE06-D3(BJ)": -0.68, "rev-vdW-DF2": -0.59, "RPBE": -0.44, "ωB97M-V": -0.74}, {"member": "B", "note": "[surface] + BCl₃ → [converted surface, 1 Cl] + MgCl₂.", "r²SCAN+rVV10": 0.81, "HSE06-D3(BJ)": 0.86, "rev-vdW-DF2": 0.8, "RPBE": 0.75, "ωB97M-V": 0.64}, {"member": "Ga", "note": "[surface] + GaCl₃ → [converted surface, 1 Cl] + MgCl₂.", "r²SCAN+rVV10": 0.36, "HSE06-D3(BJ)": 0.41, "rev-vdW-DF2": 0.47, "RPBE": 0.65, "ωB97M-V": 0.34}], "agreement": {"margin": 0.03, "all methods but RPBE": {"on_each_member's_sign": {"agree": 3, "disagree": 0}, "on_each_pair's_order": {"agree": 3, "disagree": 0}}, "all methods": {"on_each_member's_sign": {"agree": 3, "disagree": 0}, "on_each_pair's_order": {"agree": 3, "disagree": 0}}, "HSE06-D3(BJ) against r²SCAN+rVV10": {"on_each_member's_sign": {"agree": 3, "disagree": 0}, "on_each_pair's_order": {"agree": 3, "disagree": 0}, "mean_difference": 0.01, "mean_absolute_difference_as_percent_of_the_mean_size": 9.6, "mean_absolute_difference_in_changes_between_members_as_percent_of_their_mean_size": 8.5}, "rev-vdW-DF2 against r²SCAN+rVV10": {"on_each_member's_sign": {"agree": 3, "disagree": 0}, "on_each_pair's_order": {"agree": 3, "disagree": 0}, "mean_difference": 0.04, "mean_absolute_difference_as_percent_of_the_mean_size": 7.9, "mean_absolute_difference_in_changes_between_members_as_percent_of_their_mean_size": 8.5}, "ωB97M-V against r²SCAN+rVV10": {"on_each_member's_sign": {"agree": 3, "disagree": 0}, "on_each_pair's_order": {"agree": 3, "disagree": 0}, "mean_difference": -0.107, "mean_absolute_difference_as_percent_of_the_mean_size": 18.0, "mean_absolute_difference_in_changes_between_members_as_percent_of_their_mean_size": 10.6}, "RPBE against r²SCAN+rVV10": {"on_each_member's_sign": {"agree": 3, "disagree": 0}, "on_each_pair's_order": {"agree": 3, "disagree": 0}, "mean_difference": 0.133, "mean_absolute_difference_as_percent_of_the_mean_size": 29.2, "mean_absolute_difference_in_changes_between_members_as_percent_of_their_mean_size": 24.6}}}]}